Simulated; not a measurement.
{"property": "segregation of a dopant, solute or vacancy to a planar fault", "host": "GaN", "host_structure": "wurtzite", "fault": "extrinsic stacking fault on (0 0 0 1)", "guest": "Si on a site of N, at a charge of −1", "series": ["Guests on sites of N at the extrinsic stacking fault on (0 0 0 1) in wurtzite GaN"], "definition": "A segregation energy is that of the cell with the guest at a site, less that with it at the reference, 13.9 Å from the fault's middle. A negative one means that the fault binds the guest. The cell has a uniform background of opposite charge, and no free carriers. The record is for this charge alone, which needn't be the stable one. The fault is polar: in r²SCAN an electron's potential energy steps by −0.287 eV across it, as the height rises towards the cation face. So a negative guest lies 0.287 eV higher anywhere below the fault, until free carriers screen the step. Its energies are shifted to count from the crystal on the other side, with the repeated cell's own field taken out. Every method takes r²SCAN's step, so they agree more than they otherwise would.", "method": "r²SCAN, with plane waves and PAW, in a fixed periodic cell of 264 sites, in which the faults lie 29 Å apart and the guest 11.0 Å from its images. The learned potential PET-MAD, which knows no charge, relaxed 24 starts, with the guest or its neighbours pushed off each site. r²SCAN relaxed every atom, from each ideal site, shaken and without symmetry. The plane waves faded out smoothly about a cutoff of 510 eV, with Gaussian smearing of 0.01 eV, and energies are taken to zero width. The k-mesh was 2×2×1, shifted off Γ. The DFT code's search for lower electronic states ran on each final structure, and included magnetic ones. HSE06 and PBEsol repeated the main sites as single points on r²SCAN's structures, at 480 and 480 eV. The structures were scaled by 1.000 for PBEsol, which brings the pure host to that functional's own volume. There is no spin–orbit coupling, and no vibration or temperature. Neighbours are listed out to 2.37 Å, or to 1.22 times the nearest one's distance if that is more.", "known_errors": "No segregation energy has been checked against a measurement. Wider or longer cells moved ten guests' energies by 0.003 eV (3%) on average, and at most by 0.019. A search with about three times the starts, and harder shakes, changed one of 32 cases drawn at random by over 0.01 eV: an interstitial H, by 0.08. None of those guests had a lone pair.", "segregation_energy_on_the_site_nearest_the_fault's_middle_eV": {"r2SCAN": -0.032, "HSE06": -0.054, "PBEsol": -0.004}, "agreement": "A method is within 0.01 of zero, so the sign is unsure. They span 0.05, or 167% of their mean size.", "lowest_site_near_the_fault": {"height_ang": 3.57, "segregation_energy_eV": {"r2SCAN": -0.063, "HSE06": -0.082, "PBEsol": -0.041}}, "sites": [{"height_ang": 0.98, "segregation_energy_eV": {"r2SCAN": -0.032, "HSE06": -0.054, "PBEsol": -0.004}, "r2SCAN": {"without_the_guest": {"stacking": "cubic", "neighbours_ang": "3 Ga at 1.947, 1 Ga at 1.953", "bader_charge_e": -1.66}, "neighbours_ang": "3 Ga at 2.189, 1 Ga at 2.198", "move_off_the_site_ang": 0.0, "gap_on_a_mesh_that_misses_the_band_edges_eV": 1.7}}, {"height_ang": -1.62, "segregation_energy_eV": {"r2SCAN": 0.059, "HSE06": 0.045, "PBEsol": 0.081}, "r2SCAN": {"without_the_guest": {"stacking": "cubic", "neighbours_ang": "3 Ga at 1.947, 1 Ga at 1.954", "bader_charge_e": -1.66}, "neighbours_ang": "3 Ga at 2.189, 1 Ga at 2.199", "move_off_the_site_ang": 0.0, "gap_on_a_mesh_that_misses_the_band_edges_eV": 1.59}}, {"height_ang": 3.57, "segregation_energy_eV": {"r2SCAN": -0.063, "HSE06": -0.082, "PBEsol": -0.041}, "r2SCAN": {"without_the_guest": {"stacking": "cubic", "neighbours_ang": "3 Ga at 1.948, 1 Ga at 1.953", "bader_charge_e": -1.66}, "neighbours_ang": "4 Ga at 2.191", "move_off_the_site_ang": 0.02, "gap_on_a_mesh_that_misses_the_band_edges_eV": 1.75}}, {"height_ang": -4.21, "segregation_energy_eV": {"r2SCAN": 0.209}, "r2SCAN": {"without_the_guest": {"stacking": "hexagonal", "neighbours_ang": "3 Ga at 1.946, 1 Ga at 1.952", "bader_charge_e": -1.66}, "neighbours_ang": "3 Ga at 2.188, 1 Ga at 2.206", "move_off_the_site_ang": 0.01, "gap_on_a_mesh_that_misses_the_band_edges_eV": 1.49}}, {"height_ang": -11.99, "segregation_energy_eV": {"r2SCAN": 0.287}, "r2SCAN": {"without_the_guest": {"stacking": "hexagonal", "neighbours_ang": "4 Ga at 1.948", "bader_charge_e": -1.67}, "neighbours_ang": "3 Ga at 2.190, 1 Ga at 2.201", "move_off_the_site_ang": 0.01, "gap_on_a_mesh_that_misses_the_band_edges_eV": 1.49}}, {"height_ang": 13.94, "role": "the reference", "stands_at_eV": 0.0, "r2SCAN": {"without_the_guest": {"stacking": "hexagonal", "neighbours_ang": "4 Ga at 1.948", "bader_charge_e": -1.67}, "neighbours_ang": "3 Ga at 2.190, 1 Ga at 2.201", "move_off_the_site_ang": 0.01, "gap_on_a_mesh_that_misses_the_band_edges_eV": 1.53}}], "clean_fault_r2SCAN": {"energy_mJ_per_m2": 78.7, "expansion_along_the_normal_ang": 0.013, "volume_for_each_site_ang3": 11.38}, "perfect_crystal_r2SCAN": {"space_group": "P6_3mc (186)", "unstrained_cell_to_which_the_indices_refer": {"a_ang": 3.184, "b_ang": 3.184, "c_ang": 5.184, "alpha": 90.0, "beta": 90.0, "gamma": 120.0}, "bulk_modulus_at_fixed_shape_and_sites_GPa": 197, "unstrained_gap_eV": 2.37}, "structures_r2SCAN": {"about": "The atoms are those nearest the guest, in Å from it, with z along the fault's normal.", "cell_ang": [[9.551, -5.514, 0.0], [0.0, 11.029, 0.0], [0.0, 0.0, 28.526]], "at_a_height_of_0.98_ang": ["Si 0.000 0.000 0.000", "Ga 1.787 1.032 0.728", "Ga 0.000 -2.064 0.728", "Ga -1.788 1.032 0.728", "Ga 0.000 0.000 -2.198", "N 1.654 2.847 0.003", "N 3.293 0.008 0.003", "N -1.639 -2.856 0.003", "N 1.639 -2.856 0.003", "N -3.293 0.008 0.003", "N -1.654 2.847 0.003", "N 0.000 1.902 -2.703", "N 1.647 -0.951 -2.703", "N -1.647 -0.951 -2.703", "N 1.654 0.955 2.704", "N -1.655 0.955 2.704", "N 0.000 -1.910 2.704"], "at_the_reference": ["Si 0.000 0.000 0.000", "Ga -1.783 1.029 0.747", "Ga 0.000 -2.058 0.747", "Ga 1.783 1.029 0.747", "Ga 0.000 0.000 -2.201", "Ga 0.000 0.000 3.187", "N 1.659 2.842 0.016", "N 3.291 0.016 0.016", "N -1.632 -2.859 0.016", "N 1.631 -2.858 0.016", "N -1.660 2.842 0.016", "N -3.291 0.016 0.016", "N -1.649 0.951 -2.700", "N 0.000 -1.904 -2.700", "N 1.648 0.951 -2.700", "N -1.652 0.953 2.711", "N 0.000 -1.907 2.711", "N 1.652 0.953 2.712"]}, "run_times": ["r²SCAN relaxation of the perfect crystal, in the DFT code (4 atoms): 12 s on 8 vCPUs (AMD EPYC).", "r²SCAN relaxation of a fault, with single points of it and of the perfect crystal, in the DFT code, 2 runs (22 to 42 atoms): 70 to 102 s each on 16 vCPUs (AMD EPYC).", "a search of a guest's sites and forms on the learned potential PET-MAD (264 atoms): 199 s on 16 vCPUs (Intel Xeon).", "r²SCAN runs of the wide cell without a guest, in the DFT code, 2 runs (264 atoms): 33 to 280 s each on 16 vCPUs (AMD EPYC, Intel Xeon).", "r²SCAN relaxation and single point of a guest at one site, in the DFT code, 6 runs (264 atoms): 449 to 971 s each on 16 vCPUs (AMD EPYC, Intel Xeon).", "HSE06 single points on r²SCAN's structures, in the DFT code (264 atoms): 119 s on one H100.", "PBEsol search for the perfect crystal's volume, in the DFT code (4 atoms): 4 s on 8 vCPUs (AMD EPYC).", "PBEsol single points on r²SCAN's structures, in the DFT code, 4 runs (264 atoms): 414 to 506 s each on 16 vCPUs (Intel Xeon, Intel Xeon 6975P-C)."]}